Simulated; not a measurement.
{"formula": "Sc5Zr3", "space_group": "Pmn2_1", "property": "altermagnetism and spin splitting", "method": {"name": "r²SCAN", "program": "dft", "known_error": "Its classing of a given order agreed with a second analysis for all 137 antiferromagnets in our tests, so it is as sure as the calculated order and structure."}, "caution": "Some of these results are doubtful; see the notes after them.", "values": {"is_altermagnet": false, "largest_spin_moment_within_a_sphere_μB": 0.15, "best_other_order_less_best_altermagnet_meV_per_magnetic_atom": -2.0}, "structure": {"cell": {"a": 10.286, "b": 6.629, "c": 5.673}, "sites": [["Sc", "2a", 0, 0.1223, 0], ["Sc", "2a", 0, 0.3699, 0.4888], ["Sc", "2a", 0, 0.6334, 0.9885], ["Sc", "4b", 0.2446, 0.6298, 0.3362], ["Zr", "2a", 0, 0.8825, 0.4989], ["Zr", "4b", 0.2506, 0.1165, 0.326]], "relaxed_in": "r²SCAN", "starting_structure": "a guess, made by putting other elements into another crystal's structure, and relaxing or resizing it with learned potentials"}, "ground_state": {"method": "r²SCAN", "program": "dft", "energy_above_hull_meV_per_atom": 18, "magnetic_order": "antiferromagnetic", "kind_of_order_is_decided_in_this_method": false}, "notes_on_the_results": {"notes": ["In the calculated order, spins are parallel out to 3.22 Å, and opposed in all of the Sc1–Sc3 pairs at 3.24 Å and in none of the Sc2–Sc3 pairs at 3.33 Å. An element's sites are numbered as they come in the structure. The real crystal's pattern can be another.", "It isn't an altermagnet, since a translation takes one spin's atoms to the other's, which makes the two spins' bands the same at every k-point. Of the orders that were searched, the best altermagnet lies within 4 meV per magnetic atom of it, which is too close to rank. That compares the best order of each sort on the structure and k-points of the search's rougher runs, and so leaves out what each gains by relaxing.", "The remaining notes are on the crystal's structure and ground state.", "The magnetic order is undecided, since the lowest states are too close to rank with confidence. DFT often gives a metal weak moments that the real one lacks, so this one's may not be real."]}}